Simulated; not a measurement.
{"formula": "Ta3Mn8In", "space_group": "P3m1", "property": "magnetic ground state among collinear orders", "method": {"name": "r²SCAN", "program": "dft", "known_error": "On metals of V to Ni other than oxides and halides in our tests, it told rightly whether a magnet has a net moment or is an antiferromagnet in 82 of 96, made strong magnets' net moments 14% too large on average, and gave moments to 13 of 22 that have no magnetic order. Its competing phases and elements may have used any of our builds. Put on one zero, their energies agreed within 0.13 meV per atom in nine of ten, but about one magnetic run in fifty ended in another state."}, "notes": ["The moments are spins alone, and a site's is that within a sphere whose radius is about 0.4 of its atom's shortest bond.", "A label such as Ta1 counts that element's sites, in the structure's order.", "The values with spin–orbit coupling rest on a further run, with no atom moved and the spins started along c. All the others leave it out.", "Plain r²SCAN's moments in the antiferromagnetic metals that we tested were about right where the measured ones are large, but 1 to 2 μB too high where those are about 2 μB or less. Plain r²SCAN also gives moments, small or large, to many metals that have no magnetic order.", "r²SCAN's large moments on Mn made several metals' volumes over 5% too large in our tests."], "caution": "Some of these results are doubtful; see the notes after them.", "values": {"magnetic_order": "antiferromagnetic", "kind_of_order_is_decided_in_this_method": true, "net_moment_μB_per_formula_unit": 0.0, "site_moments_μB": {"Ta1": [0.19, -0.19], "Ta2": [0.13, -0.13], "Ta3": [0.11, -0.11], "Mn1": [2.45, -2.45], "Mn2": [3.02, -3.02], "Mn3": [2.81, -2.81, 2.6, -2.6], "Mn4": [2.68, -2.68, 2.61, -2.61]}, "with_spin_orbit": {"sizes_of_spin_moments_μB": {"Ta": 0.14, "Mn": {"from": 2.44, "to": 3.02}}}, "without_it_on_the_same_k_points": {"sizes_of_spin_moments_μB": {"Ta": 0.14, "Mn": {"from": 2.45, "to": 3.02}}}, "list_of_orders": [{"order": "the ground state's order (spins opposed in 2/3 of the Mn4–Mn4 pairs at 2.42 Å, all of the Mn1–Mn3 pairs at 2.47 Å, none of the Mn1–Mn4 pairs at 2.50 Å and all of the Mn2–Mn3 pairs at 2.55 Å)", "energy_meV_per_magnetic_atom": -155}, {"order": "spins opposed in 2/3 of the Mn4–Mn4 pairs at 2.42 Å, all of the Mn1–Mn3 pairs at 2.47 Å, all of the Mn1–Mn4 pairs at 2.50 Å and none of the Mn2–Mn3 pairs at 2.55 Å", "energy_meV_per_magnetic_atom": -135}, {"order": "spins opposed in 2/3 of the Mn4–Mn4 pairs at 2.42 Å, 2/3 of the Mn1–Mn3 pairs at 2.47 Å, 1/3 of the Mn1–Mn4 pairs at 2.50 Å and 1/3 of the Mn2–Mn3 pairs at 2.55 Å", "energy_meV_per_magnetic_atom": -102}, {"order": "spins opposed in none of the Mn4–Mn4 pairs at 2.42 Å, all of the Mn1–Mn3 pairs at 2.47 Å, all of the Mn1–Mn4 pairs at 2.50 Å and none of the Mn2–Mn3 pairs at 2.55 Å", "energy_meV_per_magnetic_atom": 0}]}, "structure": {"cell": {"a": 4.964, "c": 8.062}, "sites": [["Ta", "1a", 0, 0, 0], ["Ta", "1a", 0, 0, 0.358], ["Ta", "1b", "1/3", "2/3", 0.4925], ["Mn", "1c", "2/3", "1/3", 0.4165], ["Mn", "1c", "2/3", "1/3", 0.9221], ["Mn", "3d", 0.4954, 0.5046, 0.1754], ["Mn", "3d", 0.8378, 0.1622, 0.6667], ["In", "1b", "1/3", "2/3", 0.8607]], "relaxed_in": "r²SCAN", "starting_structure": "a guess, made by putting other elements into another crystal's structure, and relaxing or resizing it with learned potentials"}, "ground_state": {"method": "r²SCAN", "program": "dft", "energy_above_hull_meV_per_atom": 37}, "notes_on_the_results": {"notes": ["By their coarse meshes of k-points, the list's energies can be several meV off.", "Spins are opposed in 2/3 of the Mn3–Mn3 pairs at 2.41 Å and in 2/3 of the Mn4–Mn4 pairs at 2.42 Å.", "This is the lowest state found from 70 collinear starts. The list's distances and energies, per Mn, are from rougher runs with fewer k-points, on one structure close to the final one. With the two compared states relaxed and with the full k-points, this state lies 77 meV per Mn below the state that parallel spins led to. Some spins of a parallel start turned over by themselves, so there is no relaxed parallel state to compare with. The list leaves out further states, from −94 up.", "By our own fit to the orders' energies, the couplings compete. So a non-collinear order, which this search leaves out, is likely to be lower.", "In its magnetic order, a distortion strains the crystal by up to 1.0% and shifts atoms by up to 0.06 Å, which is averaged out in the structure that is given."]}}